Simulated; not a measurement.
{"series": "Adsorption of fluorinating gases on hydroxylated monoclinic ZrO₂(-111), with 4.5 bridging OH per nm²", "what_changes": "the gas", "about": "These values are gathered from the members' own records, and the series may have further members that aren't given here. A pair of members is compared in the methods that have both. The methods disagree on it if two put it in opposite orders, each by more than any stated margin, and it's otherwise too close to tell if one is within that margin. Signs are counted likewise. A percentage is null where the mean size is within the margin. Agreement between methods doesn't show that they're right.", "quantities": [{"quantity": "adsorption energy, in eV", "methods_and_checks": ["Plane-wave PAW DFT, with one adsorbate in a periodic slab's cell. A learned potential proposed the poses, r²SCAN+rVV10 relaxed the best, and the other functionals took its lowest structure, which they relaxed again on metals and left as it was elsewhere, so another form may be lower in them. Each value is for the lowest structure found in which the adsorbate stays whole, counted from the clean slab and the free adsorbate, and is negative for binding. A member that reacted in every start, or in effect in its lowest structure, is missing. Reactions weren't searched for and no barrier was calculated, so a member with no remark on a lower product may be only metastable too. Members can also differ in their cell, as each one's coverage shows, and unlike surfaces in their slab's thickness and in how fully they're ended."], "members": [{"member": "HF", "note": "0.8 per nm²; F bonded to the surface's Zr at 2.26 Å, hydrogen-bonded; the search also met a lower product of a reaction, at -1.77 eV in r²SCAN+rVV10; its class is unchecked against measurements", "r²SCAN+rVV10": -0.99, "rev-vdW-DF2": -0.84, "RPBE-D3": -0.69, "HSE06-D3": -0.84, "ωB97M-V": -0.85}, {"member": "NF3", "note": "0.8 per nm²; N bonded to the surface's Zr at 2.69 Å; the search also met a lower product of a reaction, at -5.49 eV in r²SCAN+rVV10; its class is unchecked against measurements", "r²SCAN+rVV10": -0.46, "rev-vdW-DF2": -0.33, "RPBE-D3": -0.19, "HSE06-D3": -0.37, "ωB97M-V": -0.46}, {"member": "SF4", "note": "0.8 per nm²; F bonded to the surface's Zr at 2.27 Å; the search also met a lower product of a reaction, at -1.48 eV in r²SCAN+rVV10; its class is unchecked against measurements", "r²SCAN+rVV10": -0.97, "rev-vdW-DF2": -0.84, "RPBE-D3": -0.6, "HSE06-D3": -0.84, "ωB97M-V": -0.91}, {"member": "SF6", "note": "0.8 per nm²; F bonded to the surface's Zr at 2.68 Å; its class is unchecked against measurements", "r²SCAN+rVV10": -0.42, "rev-vdW-DF2": -0.28, "RPBE-D3": -0.24, "HSE06-D3": -0.39, "ωB97M-V": -0.42}, {"member": "ClF3", "note": "0.8 per nm²; F bonded to the surface's Zr at 2.15 Å, hydrogen-bonded; the search also met a lower product of a reaction, at -3.01 eV in r²SCAN+rVV10; its class is unchecked against measurements", "r²SCAN+rVV10": -1.68, "rev-vdW-DF2": -1.57, "RPBE-D3": -1.23, "HSE06-D3": -1.4, "ωB97M-V": -1.25}, {"member": "XeF2", "note": "0.8 per nm²; F bonded to the surface's Zr at 2.36 Å; the search also met a lower product of a reaction, at -3.25 eV in r²SCAN+rVV10; its class is unchecked against measurements", "r²SCAN+rVV10": -0.8, "rev-vdW-DF2": -0.63, "RPBE-D3": -0.51, "HSE06-D3": -0.79, "ωB97M-V": -0.85}], "agreement": {"margin": 0.05, "all methods": {"on_each_member's_sign": {"agree": 6, "disagree": 0}, "on_each_pair's_order": {"agree": 11, "disagree": 1, "too_close_to_tell": 3}}, "rev-vdW-DF2 against r²SCAN+rVV10": {"on_each_member's_sign": {"agree": 6, "disagree": 0}, "on_each_pair's_order": {"agree": 13, "disagree": 0, "too_close_to_tell": 2}, "mean_difference": 0.138, "mean_absolute_difference_as_percent_of_the_mean_size": 15.6, "mean_absolute_difference_in_changes_between_members_as_percent_of_their_mean_size": 4.6}, "RPBE-D3 against r²SCAN+rVV10": {"on_each_member's_sign": {"agree": 6, "disagree": 0}, "on_each_pair's_order": {"agree": 13, "disagree": 0, "too_close_to_tell": 2}, "mean_difference": 0.31, "mean_absolute_difference_as_percent_of_the_mean_size": 35.0, "mean_absolute_difference_in_changes_between_members_as_percent_of_their_mean_size": 20.6}, "HSE06-D3 against r²SCAN+rVV10": {"on_each_member's_sign": {"agree": 6, "disagree": 0}, "on_each_pair's_order": {"agree": 11, "disagree": 0, "too_close_to_tell": 4}, "mean_difference": 0.115, "mean_absolute_difference_as_percent_of_the_mean_size": 13.0, "mean_absolute_difference_in_changes_between_members_as_percent_of_their_mean_size": 21.7}, "ωB97M-V against r²SCAN+rVV10": {"on_each_member's_sign": {"agree": 6, "disagree": 0}, "on_each_pair's_order": {"agree": 12, "disagree": 0, "too_close_to_tell": 3}, "mean_difference": 0.0967, "mean_absolute_difference_as_percent_of_the_mean_size": 12.8, "mean_absolute_difference_in_changes_between_members_as_percent_of_their_mean_size": 35.7}}}]}